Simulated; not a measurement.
{"series": "Thermal ALD from Co(acac)2 and SiH2Cl2", "what_changes": "the film or its face", "about": "These values are gathered from the members' own records, and the series may have further members that aren't given here. A pair of members is compared in the methods that have both. The methods disagree on it if two put it in opposite orders, each by more than any stated margin, and it's otherwise too close to tell if one is within that margin. Signs are counted likewise. A percentage is null where the mean size is within the margin. Agreement between methods doesn't show that they're right.", "quantities": [{"quantity": "the lowest temperature at which the precursor by itself goes on depositing its metal, or a carbide, nitride, oxide or phosphide of it, in K", "methods_and_checks": ["Our own mean-field simulations of thermal ALD on one face of the film, every 25 °C from 50 to 650 °C, with rate constants from plane-wave DFT: rev-vdW-DF2's structures and vibrations, and each functional's single points. Doses are 10 Pa of the precursor for 2 s and 100 Pa of each co-reactant for 10 s. optB88-vdW is close kin to rev-vdW-DF2, and RPBE has no dispersion, which can give a molecule a false barrier to landing. The model has only the film's own surface and buries free carbon only where a quantity says so, so it can miss the decomposition that ends a real window. It assumes that by-products never return, so that an uphill cycle can run, that a dose of Si or B limits itself, and that just one layer of a compound film can react in a cycle, and mixes freely. It also assumes that H and a co-reactant's own species don't crowd the precursor's, though in DFT's layers they do. Many windows rest on that, so a note gives rev-vdW-DF2's value with shared crowding where it differs. Each cycle has its own list of steps, whose choice can change a carbon-bearing precursor's growth hundreds of times, and decide whether there is any. A full layer can jam, since a step's products need their whole size in it, which can give a false lack of growth. Growth can be very sensitive to those sizes: making one residue 7% smaller cut one cycle's a hundredfold, and giving fragments that differ only in H their own sizes, in place of one, moved some onsets by over 200 K, in several functionals alike. Growth counts as the film's where it's near its composition, the precursor doesn't go on depositing with its residues, and no one foreign solid stays favoured, with over one atom a nm² of its foreign elements on the face, through all the doses (in unlimited growth, the precursor's) of the last cycle, or of most of the last ones where they swing. One usually is after some dose, so a real film may be impure. Growth doesn't count as self-limited where a longer dose of the precursor, or of a co-reactant with Al or Zn, was found to raise the deposit steeply, to several layers. All four functionals put every checked deposition from a halide, a carbonyl or RuO4 too far uphill, by about half of its enthalpy's mean size, so a lack of growth, or etching, may be false even where they agree. This model missed our pass mark against published processes (70% of each outcome right, and temperatures within 50 K, better than guessing their median and 75% in order). So did an earlier version, whose cases guided its changes. It ran at its own doses, on flat faces, and is fitted to no case, but wasn't built blind to any. Growth counted, self-limited or not, at any temperature that the paper tried, unless one foreign solid stayed favoured. The figures are rev-vdW-DF2's. Its new cases are too few for a pass. Of 6 processes that grew the metal, it grew it in 3, but all of those are just old cases with one more dose. In 6 that grew an oxide or a nitride, it grew no metal, but nothing else either. For 7 precursors, its temperatures of decomposition were a mean 219 K from the published ones (42% of the absolute temperature; +162 K with its sign), or 120 K (23%; +40 K) if their carbon can become graphite, against 85 K for guessing their median. Many of the published ones are only upper bounds, and one is disputed. On the old cases, which are no test of the changes, it grew the metal in 19 of the 24 that did (RPBE in 4, and rev-vdW-DF2 in 2 if every adsorbate crowds every other), and wrongly in 3 of the 11 that didn't. It was off by 78 K (16%; +58 K) in 18 lowest reported temperatures of growth, against 47 K for guessing, and by 267 K (50%; +255 K) in 8 of decomposition, or 126 K (24%; +37 K) with graphite, against 86 K. Temperatures outside 50 to 650 °C count as those ends, and without graphite 9 of the 15 precursors didn't decompose below 650 °C. Most of the processes that grew the metal burn the ligands of Ru, Rh or Ir, and none confirms the model's growth from a chloride, or of a silicide or an aluminide. The model also missed our pass mark on published processes for Co, Cu, Ni, Pt, W and four nitrides, with no silicide or aluminide among them. They were listed beforehand, but the model was then changed after runs on closely related cycles, and a few weren't calculated. In rev-vdW-DF2 it grew the metal in 13 of 15 that did (7 if every adsorbate crowds every other, and 4 in RPBE), though two of those were only a Cu precursor's own decomposition. The count stayed at 13 until more of nitrogen's steps were added, which made it 14, but that came after these results had been seen, so the gain is no test. It grew the metal in just 2 of 12 more that had been set aside as poorer tests. It grew a conducting nitride in 2 of 10 that did, and only from 450 °C. Of 28 that gave an oxide, another nitride or nothing, it wrongly grew the conductor in 11 (4 with that crowding), and nothing in 14. With O₂ or O₃ as the only co-reactant, all 12 processes of Co, Cu, Ni and W really gave oxides, but it gave the metal in 7. It was off by a mean 122 K (23% of the absolute temperature; +89 K with its sign) in 11 lowest reported temperatures of growth, most of all on the nitrides, against 79 K for guessing their median. In 11 temperatures of decomposition, many only bounds and none on Cu or Ni, it was off by 264 K (51%; +264 K), or 135 K (26%; +84 K) with graphite, against 66 K. Those figures count as 650 °C the 2 that didn't grow below that, and the 7 that didn't decompose (1 with graphite)."], "members": [{"member": "CoSi(100)", "note": "No temperature can be given in r²SCAN+rVV10, optB88-vdW and RPBE. With shared crowding, 648 K. Any metal from the precursor by itself grows at this compound face's rates, though it would soon cover the face, so such growth may be false. The precursor's carbon has no sink in the model's main runs, so any that stays shuts the face, and limits the growth by assumption. A lack of deposition by the precursor alone, or a window's upper end, is therefore no sign that it's stable. In the other limit, if its carbon can also become graphite with no barrier, which may be too easy, the precursor alone still stops up to 650 °C in rev-vdW-DF2. Other residues, or fragments that don't reach bare C, can still shut the face, so that is no sign of stability either. Each functional takes free Co(acac)2 at its own lowest spin, with 1 unpaired electron in rev-vdW-DF2, but 3 in r²SCAN+rVV10. On the face they all began from rev-vdW-DF2's spin, so one that favours another may bind it too weakly, by up to several tenths of an eV.", "rev-vdW-DF2": 773.0}, {"member": "CoSi₂(110)", "note": "No temperature can be given in rev-vdW-DF2, r²SCAN+rVV10, optB88-vdW and RPBE. The precursor's carbon has no sink in the model's main runs, so any that stays shuts the face, and limits the growth by assumption. A lack of deposition by the precursor alone, or a window's upper end, is therefore no sign that it's stable. In the other limit, if its carbon can also become graphite with no barrier, which may be too easy, the precursor alone still stops up to 650 °C in rev-vdW-DF2. Other residues, or fragments that don't reach bare C, can still shut the face, so that is no sign of stability either. Each functional takes free Co(acac)2 at its own lowest spin, with 1 unpaired electron in rev-vdW-DF2, but 3 in r²SCAN+rVV10. On the face they all began from rev-vdW-DF2's spin, so one that favours another may bind it too weakly, by up to several tenths of an eV. Near or below the simulated amounts of O*, DFT's layers rebuild the face or react, so their saturation is unsure, and a real face may go on reacting."}, {"member": "CoSi₂(111)", "note": "No temperature can be given in RPBE. With shared crowding, 773 K. Any metal from the precursor by itself grows at this compound face's rates, though it would soon cover the face, so such growth may be false. The precursor's carbon has no sink in the model's main runs, so any that stays shuts the face, and limits the growth by assumption. A lack of deposition by the precursor alone, or a window's upper end, is therefore no sign that it's stable. In the other limit, if its carbon can also become graphite with no barrier, which may be too easy, the precursor alone still stops up to 650 °C in rev-vdW-DF2. Other residues, or fragments that don't reach bare C, can still shut the face, so that is no sign of stability either. Each functional takes free Co(acac)2 at its own lowest spin, with 1 unpaired electron in rev-vdW-DF2, but 3 in r²SCAN+rVV10. On the face they all began from rev-vdW-DF2's spin, so one that favours another may bind it too weakly, by up to several tenths of an eV. Near or below the simulated amounts of O*, DFT's layers rebuild the face or react, so their saturation is unsure, and a real face may go on reacting.", "rev-vdW-DF2": 748.0, "r²SCAN+rVV10": 823.0, "optB88-vdW": 798.0}]}, {"quantity": "the lowest temperature at which one dose of the precursor by itself leaves a C atom a nm² in broken ligands, in K", "methods_and_checks": ["Our own mean-field simulations of thermal ALD on one face of the film, every 25 °C from 50 to 650 °C, with rate constants from plane-wave DFT: rev-vdW-DF2's structures and vibrations, and each functional's single points. Doses are 10 Pa of the precursor for 2 s and 100 Pa of each co-reactant for 10 s. optB88-vdW is close kin to rev-vdW-DF2, and RPBE has no dispersion, which can give a molecule a false barrier to landing. The model has only the film's own surface and buries free carbon only where a quantity says so, so it can miss the decomposition that ends a real window. It assumes that by-products never return, so that an uphill cycle can run, that a dose of Si or B limits itself, and that just one layer of a compound film can react in a cycle, and mixes freely. It also assumes that H and a co-reactant's own species don't crowd the precursor's, though in DFT's layers they do. Many windows rest on that, so a note gives rev-vdW-DF2's value with shared crowding where it differs. Each cycle has its own list of steps, whose choice can change a carbon-bearing precursor's growth hundreds of times, and decide whether there is any. A full layer can jam, since a step's products need their whole size in it, which can give a false lack of growth. Growth can be very sensitive to those sizes: making one residue 7% smaller cut one cycle's a hundredfold, and giving fragments that differ only in H their own sizes, in place of one, moved some onsets by over 200 K, in several functionals alike. Growth counts as the film's where it's near its composition, the precursor doesn't go on depositing with its residues, and no one foreign solid stays favoured, with over one atom a nm² of its foreign elements on the face, through all the doses (in unlimited growth, the precursor's) of the last cycle, or of most of the last ones where they swing. One usually is after some dose, so a real film may be impure. Growth doesn't count as self-limited where a longer dose of the precursor, or of a co-reactant with Al or Zn, was found to raise the deposit steeply, to several layers. All four functionals put every checked deposition from a halide, a carbonyl or RuO4 too far uphill, by about half of its enthalpy's mean size, so a lack of growth, or etching, may be false even where they agree. This model missed our pass mark against published processes (70% of each outcome right, and temperatures within 50 K, better than guessing their median and 75% in order). So did an earlier version, whose cases guided its changes. It ran at its own doses, on flat faces, and is fitted to no case, but wasn't built blind to any. Growth counted, self-limited or not, at any temperature that the paper tried, unless one foreign solid stayed favoured. The figures are rev-vdW-DF2's. Its new cases are too few for a pass. Of 6 processes that grew the metal, it grew it in 3, but all of those are just old cases with one more dose. In 6 that grew an oxide or a nitride, it grew no metal, but nothing else either. For 7 precursors, its temperatures of decomposition were a mean 219 K from the published ones (42% of the absolute temperature; +162 K with its sign), or 120 K (23%; +40 K) if their carbon can become graphite, against 85 K for guessing their median. Many of the published ones are only upper bounds, and one is disputed. On the old cases, which are no test of the changes, it grew the metal in 19 of the 24 that did (RPBE in 4, and rev-vdW-DF2 in 2 if every adsorbate crowds every other), and wrongly in 3 of the 11 that didn't. It was off by 78 K (16%; +58 K) in 18 lowest reported temperatures of growth, against 47 K for guessing, and by 267 K (50%; +255 K) in 8 of decomposition, or 126 K (24%; +37 K) with graphite, against 86 K. Temperatures outside 50 to 650 °C count as those ends, and without graphite 9 of the 15 precursors didn't decompose below 650 °C. Most of the processes that grew the metal burn the ligands of Ru, Rh or Ir, and none confirms the model's growth from a chloride, or of a silicide or an aluminide. The model also missed our pass mark on published processes for Co, Cu, Ni, Pt, W and four nitrides, with no silicide or aluminide among them. They were listed beforehand, but the model was then changed after runs on closely related cycles, and a few weren't calculated. In rev-vdW-DF2 it grew the metal in 13 of 15 that did (7 if every adsorbate crowds every other, and 4 in RPBE), though two of those were only a Cu precursor's own decomposition. The count stayed at 13 until more of nitrogen's steps were added, which made it 14, but that came after these results had been seen, so the gain is no test. It grew the metal in just 2 of 12 more that had been set aside as poorer tests. It grew a conducting nitride in 2 of 10 that did, and only from 450 °C. Of 28 that gave an oxide, another nitride or nothing, it wrongly grew the conductor in 11 (4 with that crowding), and nothing in 14. With O₂ or O₃ as the only co-reactant, all 12 processes of Co, Cu, Ni and W really gave oxides, but it gave the metal in 7. It was off by a mean 122 K (23% of the absolute temperature; +89 K with its sign) in 11 lowest reported temperatures of growth, most of all on the nitrides, against 79 K for guessing their median. In 11 temperatures of decomposition, many only bounds and none on Cu or Ni, it was off by 264 K (51%; +264 K), or 135 K (26%; +84 K) with graphite, against 66 K. Those figures count as 650 °C the 2 that didn't grow below that, and the 7 that didn't decompose (1 with graphite)."], "members": [{"member": "CoSi(100)", "note": "None up to 923 K in RPBE. Perhaps lower in rev-vdW-DF2, r²SCAN+rVV10 and optB88-vdW. Any metal from the precursor by itself grows at this compound face's rates, though it would soon cover the face, so such growth may be false. The precursor's carbon has no sink in the model's main runs, so any that stays shuts the face, and limits the growth by assumption. A lack of deposition by the precursor alone, or a window's upper end, is therefore no sign that it's stable. In the other limit, if its carbon can also become graphite with no barrier, which may be too easy, the precursor alone still stops up to 650 °C in rev-vdW-DF2. Other residues, or fragments that don't reach bare C, can still shut the face, so that is no sign of stability either. Each functional takes free Co(acac)2 at its own lowest spin, with 1 unpaired electron in rev-vdW-DF2, but 3 in r²SCAN+rVV10. On the face they all began from rev-vdW-DF2's spin, so one that favours another may bind it too weakly, by up to several tenths of an eV.", "rev-vdW-DF2": 323.0, "r²SCAN+rVV10": 323.0, "optB88-vdW": 323.0}, {"member": "CoSi₂(110)", "note": "None up to 923 K in RPBE. Perhaps lower in rev-vdW-DF2, r²SCAN+rVV10 and optB88-vdW. The precursor's carbon has no sink in the model's main runs, so any that stays shuts the face, and limits the growth by assumption. A lack of deposition by the precursor alone, or a window's upper end, is therefore no sign that it's stable. In the other limit, if its carbon can also become graphite with no barrier, which may be too easy, the precursor alone still stops up to 650 °C in rev-vdW-DF2. Other residues, or fragments that don't reach bare C, can still shut the face, so that is no sign of stability either. Each functional takes free Co(acac)2 at its own lowest spin, with 1 unpaired electron in rev-vdW-DF2, but 3 in r²SCAN+rVV10. On the face they all began from rev-vdW-DF2's spin, so one that favours another may bind it too weakly, by up to several tenths of an eV. Near or below the simulated amounts of O*, DFT's layers rebuild the face or react, so their saturation is unsure, and a real face may go on reacting.", "rev-vdW-DF2": 323.0, "r²SCAN+rVV10": 323.0, "optB88-vdW": 323.0}, {"member": "CoSi₂(111)", "note": "None up to 923 K in RPBE. Perhaps lower in rev-vdW-DF2, r²SCAN+rVV10 and optB88-vdW. Any metal from the precursor by itself grows at this compound face's rates, though it would soon cover the face, so such growth may be false. The precursor's carbon has no sink in the model's main runs, so any that stays shuts the face, and limits the growth by assumption. A lack of deposition by the precursor alone, or a window's upper end, is therefore no sign that it's stable. In the other limit, if its carbon can also become graphite with no barrier, which may be too easy, the precursor alone still stops up to 650 °C in rev-vdW-DF2. Other residues, or fragments that don't reach bare C, can still shut the face, so that is no sign of stability either. Each functional takes free Co(acac)2 at its own lowest spin, with 1 unpaired electron in rev-vdW-DF2, but 3 in r²SCAN+rVV10. On the face they all began from rev-vdW-DF2's spin, so one that favours another may bind it too weakly, by up to several tenths of an eV. Near or below the simulated amounts of O*, DFT's layers rebuild the face or react, so their saturation is unsure, and a real face may go on reacting.", "rev-vdW-DF2": 323.0, "r²SCAN+rVV10": 323.0, "optB88-vdW": 323.0}], "agreement": {"margin": 25.0, "all methods": {"on_each_member's_sign": {"agree": 3, "disagree": 0}, "on_each_pair's_order": {"agree": 0, "disagree": 0, "too_close_to_tell": 3}}, "r²SCAN+rVV10 against rev-vdW-DF2": {"on_each_member's_sign": {"agree": 3, "disagree": 0}, "on_each_pair's_order": {"agree": 0, "disagree": 0, "too_close_to_tell": 3}, "mean_difference": 0.0, "mean_absolute_difference_as_percent_of_the_mean_size": 0.0, "mean_absolute_difference_in_changes_between_members_as_percent_of_their_mean_size": null}, "optB88-vdW against rev-vdW-DF2": {"on_each_member's_sign": {"agree": 3, "disagree": 0}, "on_each_pair's_order": {"agree": 0, "disagree": 0, "too_close_to_tell": 3}, "mean_difference": 0.0, "mean_absolute_difference_as_percent_of_the_mean_size": 0.0, "mean_absolute_difference_in_changes_between_members_as_percent_of_their_mean_size": null}}}, {"quantity": "the width of the film's window of self-limited growth up to 400 °C, in K (25 for each temperature in it)", "methods_and_checks": ["Our own mean-field simulations of thermal ALD on one face of the film, every 25 °C from 50 to 650 °C, with rate constants from plane-wave DFT: rev-vdW-DF2's structures and vibrations, and each functional's single points. Doses are 10 Pa of the precursor for 2 s and 100 Pa of each co-reactant for 10 s. optB88-vdW is close kin to rev-vdW-DF2, and RPBE has no dispersion, which can give a molecule a false barrier to landing. The model has only the film's own surface and buries free carbon only where a quantity says so, so it can miss the decomposition that ends a real window. It assumes that by-products never return, so that an uphill cycle can run, that a dose of Si or B limits itself, and that just one layer of a compound film can react in a cycle, and mixes freely. It also assumes that H and a co-reactant's own species don't crowd the precursor's, though in DFT's layers they do. Many windows rest on that, so a note gives rev-vdW-DF2's value with shared crowding where it differs. Each cycle has its own list of steps, whose choice can change a carbon-bearing precursor's growth hundreds of times, and decide whether there is any. A full layer can jam, since a step's products need their whole size in it, which can give a false lack of growth. Growth can be very sensitive to those sizes: making one residue 7% smaller cut one cycle's a hundredfold, and giving fragments that differ only in H their own sizes, in place of one, moved some onsets by over 200 K, in several functionals alike. Growth counts as the film's where it's near its composition, the precursor doesn't go on depositing with its residues, and no one foreign solid stays favoured, with over one atom a nm² of its foreign elements on the face, through all the doses (in unlimited growth, the precursor's) of the last cycle, or of most of the last ones where they swing. One usually is after some dose, so a real film may be impure. Growth doesn't count as self-limited where a longer dose of the precursor, or of a co-reactant with Al or Zn, was found to raise the deposit steeply, to several layers. All four functionals put every checked deposition from a halide, a carbonyl or RuO4 too far uphill, by about half of its enthalpy's mean size, so a lack of growth, or etching, may be false even where they agree. This model missed our pass mark against published processes (70% of each outcome right, and temperatures within 50 K, better than guessing their median and 75% in order). So did an earlier version, whose cases guided its changes. It ran at its own doses, on flat faces, and is fitted to no case, but wasn't built blind to any. Growth counted, self-limited or not, at any temperature that the paper tried, unless one foreign solid stayed favoured. The figures are rev-vdW-DF2's. Its new cases are too few for a pass. Of 6 processes that grew the metal, it grew it in 3, but all of those are just old cases with one more dose. In 6 that grew an oxide or a nitride, it grew no metal, but nothing else either. For 7 precursors, its temperatures of decomposition were a mean 219 K from the published ones (42% of the absolute temperature; +162 K with its sign), or 120 K (23%; +40 K) if their carbon can become graphite, against 85 K for guessing their median. Many of the published ones are only upper bounds, and one is disputed. On the old cases, which are no test of the changes, it grew the metal in 19 of the 24 that did (RPBE in 4, and rev-vdW-DF2 in 2 if every adsorbate crowds every other), and wrongly in 3 of the 11 that didn't. It was off by 78 K (16%; +58 K) in 18 lowest reported temperatures of growth, against 47 K for guessing, and by 267 K (50%; +255 K) in 8 of decomposition, or 126 K (24%; +37 K) with graphite, against 86 K. Temperatures outside 50 to 650 °C count as those ends, and without graphite 9 of the 15 precursors didn't decompose below 650 °C. Most of the processes that grew the metal burn the ligands of Ru, Rh or Ir, and none confirms the model's growth from a chloride, or of a silicide or an aluminide. The model also missed our pass mark on published processes for Co, Cu, Ni, Pt, W and four nitrides, with no silicide or aluminide among them. They were listed beforehand, but the model was then changed after runs on closely related cycles, and a few weren't calculated. In rev-vdW-DF2 it grew the metal in 13 of 15 that did (7 if every adsorbate crowds every other, and 4 in RPBE), though two of those were only a Cu precursor's own decomposition. The count stayed at 13 until more of nitrogen's steps were added, which made it 14, but that came after these results had been seen, so the gain is no test. It grew the metal in just 2 of 12 more that had been set aside as poorer tests. It grew a conducting nitride in 2 of 10 that did, and only from 450 °C. Of 28 that gave an oxide, another nitride or nothing, it wrongly grew the conductor in 11 (4 with that crowding), and nothing in 14. With O₂ or O₃ as the only co-reactant, all 12 processes of Co, Cu, Ni and W really gave oxides, but it gave the metal in 7. It was off by a mean 122 K (23% of the absolute temperature; +89 K with its sign) in 11 lowest reported temperatures of growth, most of all on the nitrides, against 79 K for guessing their median. In 11 temperatures of decomposition, many only bounds and none on Cu or Ni, it was off by 264 K (51%; +264 K), or 135 K (26%; +84 K) with graphite, against 66 K. Those figures count as 650 °C the 2 that didn't grow below that, and the 7 that didn't decompose (1 with graphite)."], "members": [{"member": "CoSi(100)", "note": "Any metal from the precursor by itself grows at this compound face's rates, though it would soon cover the face, so such growth may be false. The precursor's carbon has no sink in the model's main runs, so any that stays shuts the face, and limits the growth by assumption. A lack of deposition by the precursor alone, or a window's upper end, is therefore no sign that it's stable. In the other limit, if its carbon can also become graphite with no barrier, which may be too easy, the precursor alone still stops up to 650 °C in rev-vdW-DF2. Other residues, or fragments that don't reach bare C, can still shut the face, so that is no sign of stability either. Each functional takes free Co(acac)2 at its own lowest spin, with 1 unpaired electron in rev-vdW-DF2, but 3 in r²SCAN+rVV10. On the face they all began from rev-vdW-DF2's spin, so one that favours another may bind it too weakly, by up to several tenths of an eV.", "rev-vdW-DF2": 0.0, "r²SCAN+rVV10": 0.0, "optB88-vdW": 0.0, "RPBE": 0.0}, {"member": "CoSi₂(110)", "note": "The precursor's carbon has no sink in the model's main runs, so any that stays shuts the face, and limits the growth by assumption. A lack of deposition by the precursor alone, or a window's upper end, is therefore no sign that it's stable. In the other limit, if its carbon can also become graphite with no barrier, which may be too easy, the precursor alone still stops up to 650 °C in rev-vdW-DF2. Other residues, or fragments that don't reach bare C, can still shut the face, so that is no sign of stability either. Each functional takes free Co(acac)2 at its own lowest spin, with 1 unpaired electron in rev-vdW-DF2, but 3 in r²SCAN+rVV10. On the face they all began from rev-vdW-DF2's spin, so one that favours another may bind it too weakly, by up to several tenths of an eV. Near or below the simulated amounts of O* and SiCl*, DFT's layers rebuild the face or react, so their saturation is unsure, and a real face may go on reacting.", "rev-vdW-DF2": 0.0, "r²SCAN+rVV10": 0.0, "optB88-vdW": 0.0, "RPBE": 0.0}, {"member": "CoSi₂(111)", "note": "Any metal from the precursor by itself grows at this compound face's rates, though it would soon cover the face, so such growth may be false. The precursor's carbon has no sink in the model's main runs, so any that stays shuts the face, and limits the growth by assumption. A lack of deposition by the precursor alone, or a window's upper end, is therefore no sign that it's stable. In the other limit, if its carbon can also become graphite with no barrier, which may be too easy, the precursor alone still stops up to 650 °C in rev-vdW-DF2. Other residues, or fragments that don't reach bare C, can still shut the face, so that is no sign of stability either. Each functional takes free Co(acac)2 at its own lowest spin, with 1 unpaired electron in rev-vdW-DF2, but 3 in r²SCAN+rVV10. On the face they all began from rev-vdW-DF2's spin, so one that favours another may bind it too weakly, by up to several tenths of an eV. Near or below the simulated amounts of O*, DFT's layers rebuild the face or react, so their saturation is unsure, and a real face may go on reacting.", "rev-vdW-DF2": 0.0, "r²SCAN+rVV10": 0.0, "optB88-vdW": 0.0, "RPBE": 0.0}], "agreement": {"margin": 25.0, "all methods but RPBE": {"on_each_member's_sign": {"agree": 0, "disagree": 0, "too_close_to_tell": 3}, "on_each_pair's_order": {"agree": 0, "disagree": 0, "too_close_to_tell": 3}}, "all methods": {"on_each_member's_sign": {"agree": 0, "disagree": 0, "too_close_to_tell": 3}, "on_each_pair's_order": {"agree": 0, "disagree": 0, "too_close_to_tell": 3}}, "r²SCAN+rVV10 against rev-vdW-DF2": {"on_each_member's_sign": {"agree": 0, "disagree": 0, "too_close_to_tell": 3}, "on_each_pair's_order": {"agree": 0, "disagree": 0, "too_close_to_tell": 3}, "mean_difference": 0.0, "mean_absolute_difference_as_percent_of_the_mean_size": null, "mean_absolute_difference_in_changes_between_members_as_percent_of_their_mean_size": null}, "optB88-vdW against rev-vdW-DF2": {"on_each_member's_sign": {"agree": 0, "disagree": 0, "too_close_to_tell": 3}, "on_each_pair's_order": {"agree": 0, "disagree": 0, "too_close_to_tell": 3}, "mean_difference": 0.0, "mean_absolute_difference_as_percent_of_the_mean_size": null, "mean_absolute_difference_in_changes_between_members_as_percent_of_their_mean_size": null}, "RPBE against rev-vdW-DF2": {"on_each_member's_sign": {"agree": 0, "disagree": 0, "too_close_to_tell": 3}, "on_each_pair's_order": {"agree": 0, "disagree": 0, "too_close_to_tell": 3}, "mean_difference": 0.0, "mean_absolute_difference_as_percent_of_the_mean_size": null, "mean_absolute_difference_in_changes_between_members_as_percent_of_their_mean_size": null}}}]}